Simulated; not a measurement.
{"formula": "FrLuSe2", "space_group": "R-3m", "property": "orbital make-up of the electronic states", "method": {"name": "r²SCAN+rVV10, with Löwdin's projections of the states", "program": "our DFT code", "known_error": "In our tests on 61 crystals, our DFT code and VASP agreed within 0.05 eV on a centre and 1 point on a share nine times in ten, but another choice of orbitals often changes a share by 10 to 60% of itself, and typically moves a centre by 0.1 eV, or by 0.3 for an early metal's d and 0.7 for a metal's p."}, "notes": ["Our DFT code projects the states on free atoms' orbitals, made orthogonal by Löwdin's method, and our own script averages over energy, so counts and shares are approximate.", "A shell's centre is the mean energy of the middle 80% of its filled states, over all its element's atoms, and its marks are the means around their 10% and 90% points. Its count includes its share of the bonds, so a formally empty shell has one too.", "Energies are from the valence-band top, and states are counted down to −12 eV, or −17 for Lu 5d and Se 4p. A shell may have gaps between its marks, so its centre is a mean and needn't be a level. Weight in a distant band can pull a mark far out, and the centre too.", "The shares of the highest filled and the lowest empty state are means over any states that are degenerate with them. Those within 0.3 eV can differ, since a flatter band nearby can outweigh that state.", "The d shell of Lu is wide enough to take in part of the neighbours' states, so its weight in the filled states can be too high.", "r²SCAN puts Lu's filled 4f levels too high, so their centre is too shallow.", "These states are calculated without spin–orbit coupling, which would split Lu 4f and Se 4p.", "The remaining notes are on the crystal's structure and ground state.", "Nearly all the compounds of Fr from which the hull is built are copies of like elements' compounds, so a missing competing phase is likelier than usual.", "The gap in r²SCAN+rVV10 is typically 20 to 30% too narrow, by our tests.", "With spin–orbit coupling a gap in r²SCAN+rVV10 is usually too narrow, so it needn't be nearer the real one than the gap without."], "caution": "Some of these results are doubtful; see the notes after them.", "values": {"filled_shells": {"Lu 5d": {"electrons_per_atom": 1.8, "centre_eV": null, "lower_mark_eV": null, "upper_mark_eV": -1.2}, "Lu 4f": {"electrons_per_atom": 14.0, "centre_eV": -4.15, "lower_mark_eV": -4.2, "upper_mark_eV": -4.1}, "Se 4p": {"electrons_per_atom": 4.9, "centre_eV": -1.68, "lower_mark_eV": -3.1, "upper_mark_eV": -0.6}}, "shares_within_0.3_eV_of_the_valence_band_top_percent": {"Se 4p": 93, "Lu 5d": 2, "Lu 4f": 1, "the rest": 3}, "shares_within_0.3_eV_of_the_conduction_band_bottom_percent": {"Lu 5d": 55, "Se 4p": 5, "the rest": 41}, "shares_of_the_highest_filled_state_percent": {"Se 4p": 97, "Lu 4f": 1, "the rest": 1}, "shares_of_the_lowest_empty_state_percent": {"Lu 5d": 54, "Se 4p": 3, "the rest": 42}}, "structure": {"cell": {"a": 4.141, "c": 25.354}, "sites": [["Fr", "3a", 0, 0, 0], ["Lu", "3b", 0, 0, 0.5], ["Se", "6c", 0, 0, 0.2265]], "relaxed_in": "r²SCAN+rVV10", "starting_structure": "a guess, made by putting other elements into another crystal's structure, with its cell estimated from like compounds, by learned potentials and a fit to DFT's volumes"}, "ground_state": {"method": "r²SCAN+rVV10", "program": "our DFT code", "energy_above_hull_meV_per_atom": 0, "magnetic_order": "none"}, "notes_on_the_results": {"notes": ["Part of Lu 5d lies far down, among the s bands, which pull its lower mark down to −11.8 eV, and can pull its centre too, which comes out at −3.17 eV, so neither is given as a value.", "The rest of the states lies in shells that aren't named, such as most elements' outer s, or in no orbital, as between the atoms. At the conduction-band bottom it is so large that the named shells are a poor description. Most metals' empty p shells aren't projected on, so their neighbours' counts and shares take in part of that weight."]}, "run_times": {"this_property": ["Our DFT code, r²SCAN+rVV10 single point with density of states (4 atoms, 7×7×7 k-mesh, 16×16×16 k-mesh for the density of states): 36 s on 16 vCPUs (Intel Xeon)."]}}